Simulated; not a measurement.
{"material": "Cmcm TaB(001) on P-4m2 InGaSb₂(100) [zincblende (110)]", "family": "metals on semiconductors and insulators", "design": {"substrate": "InGaSb2", "film": "TaB", "fit": 1}, "method": "One abrupt interface between two stoichiometric slabs in vacuum, at 0 K, with the film strained to the substrate. Indices are on the axes of each space group's standard setting. Each crystal was relaxed beforehand in r²SCAN+rVV10 in VASP. The learned potential PET-MAD ranked its faces and endings, and with D3 chose the arrangement, and but for magnetic metals and some other magnets set the film's thinning and inner displacements and each slab's far face, which DFT holds as they are. r²SCAN+rVV10 in our DFT code (PAW, 480 eV, dipole correction) relaxed up to 6 Å on each side of the interface, and the same atoms of each slab alone, for up to three pairs of endings. The values are those of the pair with the highest work of separation less the cost of its two cuts, which is the potential's less what the bare slabs gain in DFT. Band edges are those of the unstrained bulk crystals in HSE06, plus any spin–orbit shift from r²SCAN in VASP, lined up by the atoms' potentials in each slab's middle, and followed to the interface along any field there.", "check_against_measurements": {"summary": "The barriers were compared with published measurements on 249 pairs, whatever face was measured and with a pair's two barriers related by its measured gap, and were 0.45 eV off for electrons and 0.53 for holes (root mean square), with the largest misses on wide gaps. Their differences between two substrates under one metal beat predicting none, though for electrons only narrowly without the gaps of over 5 eV, but those between two metals on one substrate didn't: they were 0.44 eV off against 0.38, though 70% of those measured at 0.2 eV or more had the right sign. The works were compared with those of 62 pairs, mostly from liquid drops on ceramics or glass and then raised by 28% (the median by which the solid metals' calculated surface energies exceed their liquids' measured surface tensions), and were 0.76 J/m² too high on average, most of all on nitrides, SiC and diamond, and their differences were worse than predicting none (1.04 against 0.54 J/m²). The dipole is unchecked. Where two metals' barriers were calculated to differ by 0.65 eV or more, the measured difference was typically a third of that, so a ranking of metals is the calculation's, and may not hold in real contacts. The 25 electron barriers that were calculated at 0.6 eV or less, with 1.5 eV or more for holes, were 0.5 eV too low on average. About a fifth of the library was added after this comparison: most of its magnets, ordered alloys and semimetals, every crystal of over 24 atoms, and those with Pr, Nd or a noble gas. Eleven electron barriers with those metals, seven of them Cr's, were then 0.77 eV off, or 0.43 without Cr on BN, which was 2.2 eV too low. Three more were stopped unfinished.", "properties": {"electron barrier": {"bar": "missed, with an error in a change of substrate of 0.63 eV, against a bar of 0.40 and 1.31 for predicting no change", "least_change_taken_as_resolved": "0.65 eV"}, "hole barrier": {"bar": "missed, with an error in a change of substrate of 0.80 eV, against a bar of 0.40 and 1.71 for predicting no change", "least_change_taken_as_resolved": "0.8 eV"}}, "failed": {"a barrier's change between two metals on one substrate": "an error of 0.44 eV, against a bar of 0.40 and 0.38 for predicting no change", "work of separation": "an error in a change of 1.04 J/m², against a bar of 0.45 and 0.54 for predicting no change"}}, "known_limit": "Against measurements of liquid metals on crystals with a gap, this method's works of separation did worse than predicting no change. They are those of ideal, clean faces, and can be many times the measured ones, above all on diamond, SiC and nitrides.", "warnings": ["Under this face, InGaSb₂'s ordered cell has planes with unlike shares of In and Ga, where a random alloy's are alike. So its bare levels and the values belong to this ordering and ending, and needn't be the alloy's.", "InGaSb₂ is a small ordered cell, which stands for a crystal whose mixed atoms are usually disordered. Its gap and band edges may differ from a random one's by a few tenths of an eV.", "Nothing tests how far the two crystals would react in time, or whether this interface could be grown. Other faces, endings or oxygen contents can give very different values."], "caution": "Some of these results are doubtful; see the notes after them.", "substrate": {"formula": "InGaSb2", "space_group": "P-4m2", "lattice_lengths_A": [4.445, 4.445, 6.388], "face": "(100)", "cells_in_the_ending": 1, "outer_planes_before_relaxing": "GaSb, InSb at 2.2 Å", "on_the_relaxed_bare_face": "each element's outermost atom lies at a depth of 0.0 Å for Sb, 0.9 Å for Ga and 2.4 Å for In", "hse06_gap_eV": 0.11, "r2scan_rvv10_gap_without_spin_orbit_coupling_eV": 0.06, "spin_orbit_coupling_included": true, "bare_ionisation_energy_eV": 4.58, "bare_electron_affinity_eV": 4.47}, "film": {"formula": "TaB", "space_group": "Cmcm", "lattice_lengths_A": [3.273, 8.664, 3.15], "face": "(001)", "cells_in_the_ending": 1, "outer_planes_before_relaxing": "TaB, TaB at 1.6 Å", "on_the_relaxed_bare_face": "each element's outermost atom lies at a depth of 0.0 Å for Ta and 0.0 Å for B", "note": "The lattice lengths are the unstrained crystal's, and the bare levels the strained film's.", "bare_work_function_eV": 3.77}, "fit": "4 cells of TaB(001) on 2 of InGaSb₂(100), with [100] along [001], in 56.8 Å² and 104 atoms; the film is strained by +2.6% and −2.4% in the plane and +0.1% along its normal", "values": {"electron_barrier_eV": 0.37, "hole_barrier_eV": -0.26, "work_of_separation_J_per_m2": 1.99, "shortest_distance_across_A": 2.09, "interface_dipole_eV": -1.07}, "standard_errors": {"electron_barrier_eV": 0.26, "hole_barrier_eV": 0.26, "interface_dipole_eV": 0.26}, "definitions": {"electron_barrier_eV": "The substrate's conduction edge less the Fermi level.", "hole_barrier_eV": "The Fermi level less the substrate's valence edge.", "work_of_separation_J_per_m2": "The energy to part the interface into two relaxed slabs, with the film still strained.", "shortest_distance_across_A": "The shortest distance between an atom of the substrate and one of the film.", "interface_dipole_eV": "How far joining raises the film's levels against the substrate's, from where a common vacuum level puts them.", "standard_errors": "Rough allowances for tied endings, a field in a slab, charge in r²SCAN's bands or a semimetal's gap on the k-mesh. They aren't statistical, and leave out the method's own error."}, "search": ["the learned potential PET-MAD, with D3's dispersion, relaxed 32 placings of 2 pairs of endings, and has a work of separation of 2.17 J/m² for this one", "InGaSb₂ ends, before relaxing and in one cell of its face, in GaSb, InSb at 2.2 Å", "TaB ends, before relaxing and in one cell of its face, in TaB, TaB at 1.6 Å", "InGaSb₂'s indices are on its ordered cell's axes, and its (100) is the (110) face of its parent zincblende"], "other_endings": ["in the same DFT with InGaSb₂ ending in InSb, GaSb at 2.2 Å, which ranks 0.18 J/m² behind: electron barrier 0.00 eV, hole barrier 0.11 eV, dipole −0.55 eV and work of separation 1.81 J/m², with a bare ionisation energy of 4.44 eV for InGaSb₂ and B–In nearest across (its joined cell's furthest atom, of In, moved 1.02 Å; less sure, for charge in r²SCAN's own bands and a negative barrier)"], "bonding": "shortest distance across 2.09 Å (B–Ga, the film's atom first); contacts within 1.17 times their covalent radii and 0.7 Å of both atoms' shortest: B–Ga 3.5 per nm² at 2.09–2.33 Å, B–Sb 3.5 per nm² at 2.34–2.54 Å, Ta–Ga 5.3 per nm² at 2.72–2.97 Å, Ta–Sb 7.0 per nm² at 2.75–2.88 Å, Ta–In 3.5 per nm² at 2.95–3.15 Å", "structure": {"cell_A": [[0.0, 6.388, 0.0], [-8.889, 0.0, 0.0], [0.0, 0.0, 46.08]], "symbols": "In Sb Ga Sb In Sb Ga Sb In Sb Ga Sb In Sb Ga Sb In Sb Ga Sb In Sb Ga Sb In Sb Ga Sb In Sb Ga Sb In Sb Ga Sb In Sb Ga Sb Ta B Ta B Ta B Ta B Ta B Ta B Ta B Ta B Ta B Ta B Ta B Ta B Ta B Ta B Ta B Ta B Ta B Ta B Ta B Ta B Ta B Ta B Ta B Ta B Ta B Ta B Ta B Ta B Ta B Ta B Ta B Ta B", "substrate_atoms": 40, "positions_from_the_learned_potential_A": [[-4.45, 5.94, 7.33], [-2.23, 4.46, 6.58], [-2.22, 3.25, 8.97], [-4.44, 1.75, 9.03], [-4.44, 0.0, 11.24], [-2.22, 4.68, 11.24], [-2.22, 3.19, 13.47], [-4.44, 1.71, 13.47], [-4.44, 0.0, 15.69], [-2.22, 4.68, 15.69], [-2.22, 3.19, 17.91], [-4.44, 1.71, 17.91], [-4.44, 0.0, 20.13], [-2.22, 4.68, 20.13], [-2.0, 3.16, 22.35], [-4.42, 1.92, 22.21], [-4.38, 6.22, 23.98], [-2.09, 4.8, 24.52], [-2.62, 4.03, 27.13], [-5.35, 0.88, 26.47], [-0.01, 5.94, 7.33], [-6.67, 4.46, 6.58], [-6.66, 3.25, 8.97], [-8.89, 1.75, 9.03], [0.0, 0.0, 11.24], [-6.67, 4.68, 11.24], [-6.67, 3.19, 13.47], [0.0, 1.71, 13.47], [0.0, 0.0, 15.69], [-6.67, 4.68, 15.69], [-6.67, 3.19, 17.91], [0.0, 1.71, 17.91], [0.0, 0.0, 20.13], [-6.67, 4.68, 20.13], [-6.9, 2.96, 22.16], [-0.05, 1.38, 22.61], [-8.6, 5.73, 25.87], [-6.6, 4.55, 24.24], [-6.4, 3.43, 26.64], [-0.56, 2.27, 26.26], [-6.83, 2.36, 39.5], [-0.76, 2.36, 39.44], [-8.75, 3.96, 38.01], [-6.16, 3.96, 37.92], [-6.91, 2.36, 36.38], [-0.65, 2.36, 36.37], [-8.76, 3.95, 34.81], [-6.13, 3.96, 34.81], [-6.9, 2.36, 33.24], [-0.65, 2.36, 33.23], [-8.77, 3.95, 31.66], [-6.12, 3.95, 31.68], [-6.93, 2.35, 30.09], [-0.6, 2.36, 30.05], [-8.74, 3.98, 28.48], [-6.12, 3.97, 28.65], [-2.39, 0.76, 39.5], [-5.2, 0.76, 39.44], [-4.31, 2.36, 38.01], [-1.72, 2.36, 37.92], [-2.46, 0.76, 36.38], [-5.1, 0.76, 36.37], [-4.32, 2.36, 34.81], [-1.68, 2.37, 34.81], [-2.46, 0.76, 33.23], [-5.09, 0.76, 33.24], [-4.31, 2.36, 31.66], [-1.68, 2.35, 31.65], [-2.45, 0.75, 30.02], [-5.06, 0.77, 30.1], [-4.34, 2.41, 28.54], [-1.65, 2.34, 28.54], [-6.83, 5.55, 39.5], [-0.76, 5.55, 39.44], [-8.75, 0.76, 38.01], [-6.16, 0.76, 37.92], [-6.91, 5.55, 36.38], [-0.65, 5.55, 36.37], [-8.76, 0.76, 34.81], [-6.13, 0.77, 34.81], [-6.9, 5.55, 33.24], [-0.65, 5.55, 33.24], [-8.77, 0.76, 31.66], [-6.12, 0.76, 31.67], [-6.92, 5.55, 30.09], [-0.63, 5.53, 30.09], [-8.77, 0.71, 28.51], [-6.14, 0.76, 28.66], [-2.39, 3.95, 39.5], [-5.2, 3.95, 39.44], [-4.31, 5.55, 38.01], [-1.72, 5.55, 37.92], [-2.46, 3.96, 36.38], [-5.1, 3.95, 36.37], [-4.32, 5.55, 34.81], [-1.68, 5.56, 34.81], [-2.45, 3.96, 33.23], [-5.1, 3.96, 33.24], [-4.31, 5.56, 31.66], [-1.68, 5.55, 31.66], [-2.44, 3.95, 30.06], [-5.09, 3.96, 30.12], [-4.37, 5.55, 28.54], [-1.61, 5.53, 28.58]], "relaxed_positions_A": [[-4.45, 5.94, 7.33], [-2.23, 4.46, 6.58], [-2.22, 3.25, 8.97], [-4.44, 1.75, 9.03], [-4.44, 0.0, 11.24], [-2.22, 4.68, 11.24], [-2.22, 3.19, 13.47], [-4.44, 1.71, 13.47], [-4.44, 0.0, 15.69], [-2.22, 4.68, 15.69], [-2.22, 3.19, 17.91], [-4.44, 1.71, 17.91], [-4.44, 0.0, 20.13], [-2.22, 4.68, 20.13], [-1.98, 3.17, 22.35], [-4.41, 1.93, 22.22], [-4.39, 6.19, 23.93], [-2.05, 4.85, 24.51], [-2.63, 4.04, 27.11], [-5.3, 0.92, 26.46], [-0.01, 5.94, 7.33], [-6.67, 4.46, 6.58], [-6.66, 3.25, 8.97], [-8.89, 1.75, 9.03], [0.0, 0.0, 11.24], [-6.67, 4.68, 11.24], [-6.67, 3.19, 13.47], [0.0, 1.71, 13.47], [0.0, 0.0, 15.69], [-6.67, 4.68, 15.69], [-6.67, 3.19, 17.91], [0.0, 1.71, 17.91], [0.0, 0.0, 20.13], [-6.67, 4.68, 20.13], [-6.9, 2.94, 22.14], [-0.04, 1.33, 22.63], [-8.56, 5.77, 25.91], [-6.63, 4.55, 24.23], [-6.36, 3.46, 26.63], [-0.5, 2.33, 26.29], [-6.83, 2.36, 39.51], [-0.75, 2.36, 39.46], [-8.75, 3.96, 38.03], [-6.16, 3.96, 37.94], [-6.9, 2.36, 36.4], [-0.64, 2.36, 36.39], [-8.75, 3.95, 34.83], [-6.12, 3.96, 34.83], [-6.89, 2.36, 33.25], [-0.65, 2.36, 33.24], [-8.77, 3.96, 31.67], [-6.12, 3.96, 31.68], [-6.92, 2.36, 30.09], [-0.61, 2.37, 30.05], [-8.74, 4.0, 28.5], [-6.13, 3.98, 28.64], [-2.38, 0.76, 39.51], [-5.2, 0.76, 39.46], [-4.3, 2.36, 38.03], [-1.71, 2.36, 37.94], [-2.45, 0.76, 36.4], [-5.09, 0.76, 36.39], [-4.31, 2.36, 34.83], [-1.67, 2.37, 34.83], [-2.45, 0.77, 33.24], [-5.09, 0.76, 33.25], [-4.31, 2.37, 31.67], [-1.68, 2.36, 31.65], [-2.46, 0.76, 30.04], [-5.07, 0.78, 30.1], [-4.35, 2.42, 28.56], [-1.66, 2.34, 28.54], [-6.83, 5.55, 39.51], [-0.75, 5.55, 39.46], [-8.75, 0.76, 38.03], [-6.16, 0.76, 37.94], [-6.9, 5.56, 36.4], [-0.64, 5.55, 36.39], [-8.75, 0.76, 34.83], [-6.12, 0.77, 34.83], [-6.89, 5.56, 33.25], [-0.65, 5.56, 33.25], [-8.77, 0.76, 31.66], [-6.11, 0.77, 31.68], [-6.91, 5.56, 30.09], [-0.64, 5.54, 30.1], [-8.79, 0.72, 28.53], [-6.15, 0.76, 28.64], [-2.38, 3.96, 39.51], [-5.2, 3.96, 39.46], [-4.3, 5.55, 38.03], [-1.71, 5.55, 37.94], [-2.45, 3.96, 36.4], [-5.09, 3.96, 36.39], [-4.31, 5.55, 34.83], [-1.67, 5.56, 34.83], [-2.44, 3.96, 33.24], [-5.09, 3.96, 33.26], [-4.31, 5.56, 31.66], [-1.68, 5.55, 31.67], [-2.44, 3.96, 30.07], [-5.1, 3.96, 30.13], [-4.37, 5.56, 28.55], [-1.65, 5.55, 28.58]], "largest_force_eV_per_A": 0.023}, "notes_on_the_results": {"warnings": ["r²SCAN inverts InGaSb₂'s bands, at least with spin–orbit coupling, so its shifts are those of its p and s levels at Γ, which were told apart once beforehand. Its edges are less sure for that.", "The Fermi level has reached r²SCAN's own valence band, whose carriers hold it back, so the barriers are less sure. The edges are read just behind the relaxed atoms.", "A negative barrier's size isn't reliable, since the edges were corrected after the charge had settled, and the k-mesh misses the band's extremum. It means that there is little or no barrier, and that the other is about the gap.", "The joined cell has rearranged, moving an atom of In in InGaSb₂ by 1.5 Å, and another search could end elsewhere."]}, "run_times": ["structure search with the learned potential PET-MAD and D3 (104 atoms): 152 s on 16 vCPUs (AMD EPYC).", "r²SCAN+rVV10 potentials and edges of a bulk crystal in our DFT code (4 atoms): 4 s on 16 vCPUs (AMD EPYC).", "HSE06 band edges of a bulk crystal in our DFT code (4 atoms): 6 s on 16 vCPUs (AMD EPYC).", "r²SCAN+rVV10 relaxation of a slab in our DFT code, 5 runs (40 to 104 atoms): 24 to 551 s each on 16 vCPUs (AMD EPYC, Intel Xeon).", "r²SCAN+rVV10 single point of a slab in our DFT code, 5 runs (40 to 104 atoms): 44 to 451 s each on 16 vCPUs (AMD EPYC, Intel Xeon)."]}